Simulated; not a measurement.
{"material": "I-42m Cu₂HgGeS₄(110) on Pnma YScO₃(100)", "family": "junctions of semiconductors and insulators", "design": {"substrate": "YScO3", "film": "Cu2HgGeS4", "fit": 1}, "method": "One abrupt interface between two stoichiometric slabs in vacuum, at 0 K, with the film strained to the substrate. Indices are on the axes of each space group's standard setting. Each crystal was relaxed beforehand in r²SCAN+rVV10 in VASP. The learned potential PET-MAD ranked its faces and endings, and with D3 chose the arrangement, and but for magnetic metals and some other magnets set the film's thinning and inner displacements and each slab's far face, which DFT holds as they are. r²SCAN+rVV10 in our DFT code (PAW, 480 eV, dipole correction) relaxed up to 6 Å on each side of the interface, and the same atoms of each slab alone, for up to three pairs of endings. The values are those of the pair with the highest work of separation less the cost of its two cuts, which is the potential's less what the bare slabs gain in DFT. Band edges are those of the unstrained bulk crystals in HSE06, plus any spin–orbit shift from r²SCAN in VASP, lined up by the atoms' potentials in each slab's middle, and followed to the interface along any field there.", "check_against_measurements": {"summary": "The valence offsets were compared with published measurements on 103 pairs, whatever face was measured, and the conduction offsets on 40, many of them derived from measured gaps. They were 0.91 and 0.93 eV off (root mean square). Half of the valence offsets were within 0.38 eV, but 19 missed by over 1 eV, and the worst by 3.9 eV. Sorted afterwards, those with a face that is said to be made neutral by a partly filled plane, or with a warning of a field, did no better than predicting no change, and those with a gap of over 6 eV were about 1.2 eV off. The work and the dipole are unchecked. About a fifth of the library was added after this comparison: most of its magnets, ordered alloys and semimetals, every crystal of over 24 atoms, and those with Pr, Nd or a noble gas.", "properties": {"valence offset": {"bar": "missed, with a mean error in a change of 0.92 eV, against a bar of 0.35 and 1.76 for predicting no change", "least_change_taken_as_resolved": "0.95 eV"}, "conduction offset": {"bar": "missed, with a mean error in a change of 0.70 eV, against a bar of 0.35 and 1.42 for predicting no change", "least_change_taken_as_resolved": "0.95 eV"}}}, "known_limit": "Our DFT code often warns that a k-mesh, which is shifted off Γ, lacks the crystal's symmetry. For 107 bulk crystals with that warning, the HSE06 gaps were within 0.1 eV of VASP's. Its effect on the slabs is untested.", "warnings": ["Spin–orbit coupling may close or invert Cu₂HgGeS₄'s gap, which these edges don't allow for, so they may be out by a few tenths of an eV.", "Nothing tests how far the two crystals would react in time, or whether this interface could be grown. Other faces, endings or oxygen contents can give very different values."], "caution": "Some of these results are doubtful; see the notes after them.", "substrate": {"formula": "YScO3", "space_group": "Pnma", "lattice_lengths_A": [5.715, 7.888, 5.417], "face": "(100)", "cells_in_the_ending": 1, "outer_planes_before_relaxing": "O₂, YO at 0.8 Å, Sc₂ at 1.1 Å, YO at 1.4 Å", "on_the_relaxed_bare_face": "each element's outermost atom lies at a depth of 0.0 Å for O, 0.7 Å for Y and 0.9 Å for Sc", "hse06_gap_eV": 6.3, "r2scan_rvv10_gap_without_spin_orbit_coupling_eV": 5.03, "spin_orbit_coupling_included": true, "bare_ionisation_energy_eV": 7.09, "bare_electron_affinity_eV": 0.79}, "film": {"formula": "Cu2HgGeS4", "space_group": "I-42m", "lattice_lengths_A": [5.491, 5.491, 10.44], "face": "(110)", "cells_in_the_ending": 1, "outer_planes_before_relaxing": "CuS, HgGeS₂ at 1.9 Å (the cut goes through a plane of Cu₂S₂, and leaves it partly filled, with CuS)", "on_the_relaxed_bare_face": "each element's outermost atom lies at a depth of 0.0 Å for S, 0.8 Å for Cu, 1.9 Å for Ge and 2.3 Å for Hg", "note": "The lattice lengths are the unstrained crystal's, and the bare levels the strained film's.", "hse06_gap_eV": 1.08, "r2scan_rvv10_gap_without_spin_orbit_coupling_eV": 0.31, "spin_orbit_coupling_included": true, "bare_ionisation_energy_eV": 6.06, "bare_electron_affinity_eV": 4.97}, "fit": "2 cells of Cu₂HgGeS₄(110) on 2 of YScO₃(100), with [1-10] along [010], in 85.5 Å² and 236 atoms; the film is strained by +3.8% and +1.6% in the plane and −2.2% along its normal", "values": {"valence_offset_eV": 1.89, "conduction_offset_eV": -3.33, "work_of_separation_J_per_m2": 0.84, "shortest_distance_across_A": 1.87, "interface_dipole_eV": 0.85, "alignment": "straddling (type I), with the lower conduction edge in Cu₂HgGeS₄ and the higher valence edge in Cu₂HgGeS₄"}, "standard_errors": {}, "definitions": {"valence_offset_eV": "The film's valence edge less the substrate's.", "conduction_offset_eV": "The film's conduction edge less the substrate's.", "work_of_separation_J_per_m2": "The energy to part the interface into two relaxed slabs, with the film still strained.", "shortest_distance_across_A": "The shortest distance between an atom of the substrate and one of the film.", "interface_dipole_eV": "How far joining raises the film's levels against the substrate's, from where a common vacuum level puts them."}, "search": ["the learned potential PET-MAD, with D3's dispersion, relaxed 32 placings, and has a work of separation of 0.91 J/m² for this one", "YScO₃ ends, before relaxing and in one cell of its face, in O₂, YO at 0.8 Å, Sc₂ at 1.1 Å, YO at 1.4 Å", "Cu₂HgGeS₄ ends, before relaxing and in one cell of its face, in CuS, HgGeS₂ at 1.9 Å (the cut goes through a plane of Cu₂S₂, and leaves it partly filled, with CuS)"], "other_endings": [], "bonding": "shortest distance across 1.87 Å (Cu–O, the film's atom first); contacts within 1.17 times their covalent radii and 0.7 Å of both atoms' shortest: Cu–O 3.5 per nm² at 1.87–2.18 Å, S–Sc 2.3 per nm² at 2.72–2.73 Å, S–Y 2.3 per nm² at 2.81–2.89 Å", "structure": {"cell_A": [[0.0, 7.888, 0.0], [-10.834, 0.0, 0.0], [0.0, 0.0, 56.0]], "symbols": "O O Y O Sc Sc O Y O O O O Y O Sc Sc O Y O O O O Y O Sc Sc O Y O O O O Y O Sc Sc O Y O O O O Y O Sc Sc O Y O O O O Y O Sc Sc O Y O O O O Y O Sc Sc O Y O O O O Y O Sc Sc O Y O O O O Y O Sc Sc O Y O O O O Y O Sc Sc O Y O O O O Y O Sc Sc O Y O O O O Y O Sc Sc O Y O O O O Y O Sc Sc O Y O O O O Y O Sc Sc O Y O O Cu S Hg Ge S S S Cu Cu S Hg Ge S S S Cu Cu S Hg Ge S S S Cu Cu S Hg Ge S S S Cu Cu S Hg Ge S S S Cu Cu S Hg Ge S S S Cu Cu S Hg Ge S S S Cu Cu S Hg Ge S S S Cu Cu S Hg Ge S S S Cu Cu S Hg Ge S S S Cu Cu S Hg Ge S S S Cu Cu S Hg Ge S S S Cu", "substrate_atoms": 140, "positions_from_the_learned_potential_A": [[-1.98, 3.81, 6.63], [-1.98, 0.14, 6.63], [-2.62, 5.92, 7.3], [-4.84, 1.97, 7.07], [-5.59, 0.12, 7.48], [-5.59, 3.83, 7.48], [-0.51, 5.92, 7.64], [-2.76, 1.98, 7.64], [-3.84, 4.49, 8.58], [-3.84, 7.35, 8.58], [-1.02, 3.44, 9.23], [-1.02, 0.51, 9.23], [-5.27, 5.92, 9.9], [-3.43, 1.97, 9.9], [-2.74, 0.02, 10.27], [-2.74, 3.92, 10.27], [-2.03, 5.92, 10.51], [-0.11, 1.97, 10.66], [-4.37, 4.48, 11.41], [-4.37, 7.35, 11.41], [-1.68, 3.41, 12.02], [-1.68, 0.53, 12.02], [-2.81, 5.92, 12.76], [-4.71, 1.97, 12.8], [-5.42, 0.0, 13.12], [-5.42, 3.94, 13.12], [-0.7, 5.92, 13.45], [-2.61, 1.97, 13.49], [-3.73, 4.48, 14.23], [-3.73, 7.36, 14.23], [-1.03, 3.41, 14.88], [-1.03, 0.53, 14.88], [-5.31, 5.92, 15.62], [-3.41, 1.97, 15.66], [-2.71, 0.0, 15.98], [-2.71, 3.94, 15.98], [-2.01, 5.92, 16.31], [-0.1, 1.97, 16.35], [-4.39, 4.48, 17.08], [-4.39, 7.36, 17.08], [-1.68, 3.41, 17.74], [-1.68, 0.53, 17.74], [-2.81, 5.92, 18.48], [-4.71, 1.97, 18.51], [-5.42, 0.0, 18.84], [-5.42, 3.94, 18.84], [-0.7, 5.92, 19.17], [-2.61, 1.97, 19.2], [-3.73, 4.48, 19.94], [-3.73, 7.36, 19.94], [-1.05, 3.41, 20.56], [-1.04, 0.52, 20.56], [-5.32, 5.9, 21.31], [-3.38, 1.98, 21.43], [-2.69, 7.87, 21.7], [-2.69, 3.96, 21.71], [-1.98, 5.92, 22.1], [-0.13, 1.97, 22.04], [-4.37, 4.49, 22.79], [-4.49, 7.47, 22.64], [-1.61, 3.4, 23.43], [-1.54, 0.54, 23.37], [-2.63, 5.86, 24.34], [-4.86, 1.96, 24.27], [-5.28, 7.77, 24.45], [-5.35, 4.04, 24.51], [-0.54, 5.9, 25.06], [-2.74, 1.86, 24.71], [-3.46, 4.11, 25.43], [-3.48, 7.63, 25.24], [-7.4, 3.81, 6.63], [-7.4, 0.14, 6.63], [-8.04, 5.92, 7.3], [-10.26, 1.97, 7.07], [-0.17, 0.12, 7.48], [-0.17, 3.83, 7.48], [-5.92, 5.92, 7.64], [-8.18, 1.98, 7.64], [-9.26, 4.49, 8.58], [-9.26, 7.35, 8.58], [-6.43, 3.44, 9.23], [-6.43, 0.51, 9.23], [-10.69, 5.92, 9.9], [-8.84, 1.97, 9.9], [-8.16, 0.02, 10.27], [-8.16, 3.92, 10.27], [-7.45, 5.92, 10.51], [-5.53, 1.97, 10.66], [-9.79, 4.48, 11.41], [-9.79, 7.35, 11.41], [-7.1, 3.41, 12.02], [-7.1, 0.53, 12.02], [-8.23, 5.92, 12.76], [-10.13, 1.97, 12.8], [0.0, 0.0, 13.12], [0.0, 3.94, 13.12], [-6.12, 5.92, 13.45], [-8.02, 1.97, 13.49], [-9.15, 4.48, 14.23], [-9.15, 7.36, 14.23], [-6.44, 3.41, 14.88], [-6.44, 0.53, 14.88], [-10.73, 5.92, 15.62], [-8.83, 1.97, 15.66], [-8.13, 0.0, 15.98], [-8.13, 3.94, 15.98], [-7.42, 5.92, 16.31], [-5.52, 1.97, 16.35], [-9.81, 4.48, 17.08], [-9.81, 7.36, 17.08], [-7.1, 3.41, 17.74], [-7.1, 0.53, 17.74], [-8.23, 5.92, 18.48], [-10.13, 1.97, 18.51], [0.0, 0.0, 18.84], [0.0, 3.94, 18.84], [-6.12, 5.92, 19.17], [-8.02, 1.97, 19.2], [-9.15, 4.48, 19.94], [-9.15, 7.36, 19.94], [-6.45, 3.41, 20.58], [-6.48, 0.55, 20.55], [-10.71, 5.94, 21.31], [-8.82, 1.97, 21.38], [-8.11, 0.01, 21.71], [-8.1, 3.95, 21.7], [-7.42, 5.92, 22.02], [-5.54, 1.94, 22.07], [-9.85, 4.45, 22.71], [-9.79, 7.33, 22.8], [-7.03, 3.41, 23.42], [-7.07, 0.55, 23.44], [-8.1, 5.98, 24.23], [-10.17, 1.99, 24.21], [-10.68, 7.87, 24.58], [-10.68, 3.98, 24.44], [-6.03, 5.93, 24.83], [-8.12, 2.01, 24.86], [-8.95, 4.25, 25.37], [-8.88, 7.7, 25.45], [-10.38, 2.79, 48.53], [-1.01, 4.07, 49.37], [-8.02, 4.35, 47.1], [-7.54, 0.12, 47.52], [-8.91, 1.97, 47.24], [-9.17, 6.44, 47.51], [-0.75, 4.15, 45.69], [-4.9, 2.17, 45.55], [-5.01, 6.12, 45.46], [-6.15, 4.13, 45.34], [-7.66, 0.21, 43.6], [-7.62, 4.16, 43.61], [-9.06, 5.92, 43.61], [-9.05, 2.38, 43.61], [-6.15, 4.16, 41.88], [-10.36, 2.18, 41.71], [-4.94, 2.19, 41.71], [-0.72, 4.16, 41.53], [-7.66, 4.15, 39.8], [-7.62, 0.21, 39.81], [-9.06, 1.98, 39.81], [-9.05, 6.33, 39.81], [-0.73, 4.16, 38.09], [-4.94, 2.18, 37.91], [-10.35, 2.19, 37.91], [-6.14, 4.16, 37.73], [-7.66, 0.21, 36.01], [-7.62, 4.16, 36.01], [-9.06, 5.92, 36.01], [-9.05, 2.38, 36.01], [-6.15, 4.16, 34.29], [-10.36, 2.18, 34.11], [-4.94, 2.19, 34.11], [-0.72, 4.16, 33.93], [-7.66, 4.15, 32.21], [-7.62, 0.21, 32.22], [-9.06, 1.98, 32.22], [-9.05, 6.33, 32.21], [-0.66, 4.12, 30.52], [-5.15, 2.22, 30.47], [-4.81, 6.23, 30.21], [-6.14, 4.25, 30.12], [-8.14, 0.23, 28.61], [-7.56, 3.93, 28.39], [-8.99, 5.8, 28.38], [-9.21, 2.42, 28.39], [-6.29, 3.02, 26.82], [-10.1, 5.82, 26.54], [-4.97, 6.74, 48.53], [-6.43, 0.12, 49.37], [-2.6, 0.4, 47.1], [-2.12, 4.07, 47.52], [-3.49, 5.92, 47.24], [-3.75, 2.5, 47.51], [-6.17, 0.21, 45.69], [-10.32, 6.11, 45.55], [-10.43, 2.18, 45.46], [-0.74, 0.19, 45.34], [-2.24, 4.15, 43.6], [-2.2, 0.21, 43.61], [-3.64, 1.98, 43.61], [-3.63, 6.33, 43.61], [-0.73, 0.21, 41.88], [-4.94, 6.13, 41.71], [-10.35, 6.13, 41.71], [-6.14, 0.21, 41.53], [-2.24, 0.21, 39.8], [-2.2, 4.16, 39.81], [-3.64, 5.92, 39.81], [-3.63, 2.38, 39.81], [-6.15, 0.21, 38.09], [-10.36, 6.13, 37.91], [-4.94, 6.13, 37.91], [-0.72, 0.21, 37.73], [-2.24, 4.15, 36.01], [-2.2, 0.21, 36.01], [-3.64, 1.98, 36.01], [-3.63, 6.33, 36.01], [-0.73, 0.21, 34.29], [-4.94, 6.13, 34.11], [-10.35, 6.13, 34.11], [-6.14, 0.21, 33.93], [-2.24, 0.21, 32.21], [-2.2, 4.16, 32.22], [-3.64, 5.92, 32.22], [-3.63, 2.38, 32.21], [-6.22, 0.22, 30.43], [-10.3, 6.11, 30.28], [-10.38, 2.1, 30.33], [-0.74, 0.15, 30.11], [-2.34, 4.61, 28.78], [-2.19, 0.46, 28.36], [-3.58, 2.15, 28.79], [-3.65, 6.6, 28.23], [-0.93, 1.2, 26.73], [-3.95, 3.36, 27.07]], "relaxed_positions_A": [[-1.98, 3.81, 6.63], [-1.98, 0.14, 6.63], [-2.62, 5.92, 7.3], [-4.84, 1.97, 7.07], [-5.59, 0.12, 7.48], [-5.59, 3.83, 7.48], [-0.51, 5.92, 7.64], [-2.76, 1.98, 7.64], [-3.84, 4.49, 8.58], [-3.84, 7.35, 8.58], [-1.02, 3.44, 9.23], [-1.02, 0.51, 9.23], [-5.27, 5.92, 9.9], [-3.43, 1.97, 9.9], [-2.74, 0.02, 10.27], [-2.74, 3.92, 10.27], [-2.03, 5.92, 10.51], [-0.11, 1.97, 10.66], [-4.37, 4.48, 11.41], [-4.37, 7.35, 11.41], [-1.68, 3.41, 12.02], [-1.68, 0.53, 12.02], [-2.81, 5.92, 12.76], [-4.71, 1.97, 12.8], [-5.42, 0.0, 13.12], [-5.42, 3.94, 13.12], [-0.7, 5.92, 13.45], [-2.61, 1.97, 13.49], [-3.73, 4.48, 14.23], [-3.73, 7.36, 14.23], [-1.03, 3.41, 14.88], [-1.03, 0.53, 14.88], [-5.31, 5.92, 15.62], [-3.41, 1.97, 15.66], [-2.71, 0.0, 15.98], [-2.71, 3.94, 15.98], [-2.01, 5.92, 16.31], [-0.1, 1.97, 16.35], [-4.39, 4.48, 17.08], [-4.39, 7.36, 17.08], [-1.68, 3.41, 17.74], [-1.68, 0.53, 17.74], [-2.81, 5.92, 18.48], [-4.71, 1.97, 18.51], [-5.42, 0.0, 18.84], [-5.42, 3.94, 18.84], [-0.7, 5.92, 19.17], [-2.61, 1.97, 19.2], [-3.73, 4.48, 19.94], [-3.73, 7.36, 19.94], [-1.05, 3.4, 20.57], [-1.04, 0.51, 20.57], [-5.32, 5.91, 21.3], [-3.38, 1.98, 21.45], [-2.69, 7.87, 21.7], [-2.69, 3.96, 21.71], [-1.98, 5.92, 22.1], [-0.13, 1.96, 22.04], [-4.37, 4.5, 22.79], [-4.48, 7.46, 22.66], [-1.61, 3.39, 23.43], [-1.54, 0.52, 23.38], [-2.65, 5.88, 24.33], [-4.89, 1.97, 24.29], [-5.29, 7.78, 24.46], [-5.35, 4.05, 24.51], [-0.56, 5.9, 25.09], [-2.75, 1.86, 24.7], [-3.46, 4.11, 25.43], [-3.49, 7.64, 25.24], [-7.4, 3.81, 6.63], [-7.4, 0.14, 6.63], [-8.04, 5.92, 7.3], [-10.26, 1.97, 7.07], [-0.17, 0.12, 7.48], [-0.17, 3.83, 7.48], [-5.92, 5.92, 7.64], [-8.18, 1.98, 7.64], [-9.26, 4.49, 8.58], [-9.26, 7.35, 8.58], [-6.43, 3.44, 9.23], [-6.43, 0.51, 9.23], [-10.69, 5.92, 9.9], [-8.84, 1.97, 9.9], [-8.16, 0.02, 10.27], [-8.16, 3.92, 10.27], [-7.45, 5.92, 10.51], [-5.53, 1.97, 10.66], [-9.79, 4.48, 11.41], [-9.79, 7.35, 11.41], [-7.1, 3.41, 12.02], [-7.1, 0.53, 12.02], [-8.23, 5.92, 12.76], [-10.13, 1.97, 12.8], [0.0, 0.0, 13.12], [0.0, 3.94, 13.12], [-6.12, 5.92, 13.45], [-8.02, 1.97, 13.49], [-9.15, 4.48, 14.23], [-9.15, 7.36, 14.23], [-6.44, 3.41, 14.88], [-6.44, 0.53, 14.88], [-10.73, 5.92, 15.62], [-8.83, 1.97, 15.66], [-8.13, 0.0, 15.98], [-8.13, 3.94, 15.98], [-7.42, 5.92, 16.31], [-5.52, 1.97, 16.35], [-9.81, 4.48, 17.08], [-9.81, 7.36, 17.08], [-7.1, 3.41, 17.74], [-7.1, 0.53, 17.74], [-8.23, 5.92, 18.48], [-10.13, 1.97, 18.51], [0.0, 0.0, 18.84], [0.0, 3.94, 18.84], [-6.12, 5.92, 19.17], [-8.02, 1.97, 19.2], [-9.15, 4.48, 19.94], [-9.15, 7.36, 19.94], [-6.44, 3.42, 20.59], [-6.47, 0.54, 20.56], [-10.71, 5.94, 21.3], [-8.82, 1.97, 21.4], [-8.11, 0.01, 21.71], [-8.1, 3.95, 21.69], [-7.42, 5.92, 22.02], [-5.54, 1.94, 22.07], [-9.85, 4.45, 22.71], [-9.79, 7.34, 22.81], [-7.04, 3.42, 23.42], [-7.07, 0.55, 23.44], [-8.1, 5.99, 24.22], [-10.18, 1.99, 24.23], [-10.68, 7.87, 24.59], [-10.7, 3.99, 24.43], [-6.04, 5.93, 24.84], [-8.12, 2.02, 24.85], [-8.98, 4.28, 25.38], [-8.87, 7.7, 25.47], [-10.4, 2.8, 48.55], [-1.03, 4.07, 49.39], [-8.04, 4.35, 47.12], [-7.55, 0.13, 47.54], [-8.93, 1.98, 47.26], [-9.18, 6.45, 47.53], [-0.77, 4.16, 45.72], [-4.91, 2.17, 45.57], [-5.02, 6.13, 45.48], [-6.17, 4.14, 45.36], [-7.67, 0.21, 43.62], [-7.63, 4.16, 43.63], [-9.07, 5.93, 43.63], [-9.07, 2.39, 43.63], [-6.16, 4.16, 41.9], [-10.37, 2.19, 41.73], [-4.95, 2.19, 41.73], [-0.74, 4.16, 41.55], [-7.67, 4.16, 39.82], [-7.63, 0.22, 39.83], [-9.07, 1.99, 39.83], [-9.07, 6.33, 39.83], [-0.74, 4.16, 38.11], [-4.95, 2.19, 37.93], [-10.37, 2.19, 37.93], [-6.16, 4.16, 37.75], [-7.67, 0.21, 36.03], [-7.63, 4.16, 36.03], [-9.07, 5.93, 36.03], [-9.07, 2.39, 36.03], [-6.16, 4.16, 34.31], [-10.37, 2.19, 34.13], [-4.95, 2.19, 34.13], [-0.74, 4.16, 33.95], [-7.67, 4.16, 32.23], [-7.63, 0.22, 32.24], [-9.07, 1.99, 32.24], [-9.07, 6.33, 32.23], [-0.69, 4.13, 30.54], [-5.16, 2.22, 30.48], [-4.83, 6.28, 30.24], [-6.15, 4.28, 30.16], [-8.21, 0.2, 28.53], [-7.56, 3.93, 28.43], [-9.05, 5.76, 28.42], [-9.21, 2.43, 28.44], [-6.3, 3.04, 26.84], [-10.1, 5.71, 26.57], [-4.98, 6.74, 48.55], [-6.44, 0.13, 49.39], [-2.62, 0.41, 47.12], [-2.14, 4.07, 47.54], [-3.51, 5.92, 47.26], [-3.77, 2.5, 47.53], [-6.18, 0.21, 45.72], [-10.33, 6.12, 45.57], [-10.44, 2.18, 45.48], [-0.75, 0.19, 45.36], [-2.26, 4.16, 43.62], [-2.21, 0.22, 43.63], [-3.66, 1.99, 43.63], [-3.65, 6.33, 43.63], [-0.74, 0.22, 41.9], [-4.95, 6.13, 41.73], [-10.37, 6.14, 41.73], [-6.16, 0.22, 41.55], [-2.26, 0.21, 39.82], [-2.21, 4.16, 39.83], [-3.66, 5.93, 39.83], [-3.65, 2.39, 39.83], [-6.16, 0.22, 38.11], [-10.37, 6.13, 37.93], [-4.95, 6.14, 37.93], [-0.74, 0.22, 37.75], [-2.26, 4.16, 36.03], [-2.21, 0.22, 36.03], [-3.66, 1.99, 36.03], [-3.65, 6.33, 36.03], [-0.74, 0.22, 34.31], [-4.95, 6.13, 34.13], [-10.37, 6.14, 34.13], [-6.16, 0.22, 33.95], [-2.26, 0.21, 32.23], [-2.21, 4.16, 32.24], [-3.66, 5.93, 32.24], [-3.65, 2.39, 32.23], [-6.26, 0.24, 30.44], [-10.34, 6.11, 30.33], [-10.39, 2.12, 30.36], [-0.74, 0.17, 30.14], [-2.31, 4.58, 28.72], [-2.18, 0.47, 28.39], [-3.64, 2.12, 28.79], [-3.64, 6.61, 28.29], [-0.94, 1.23, 26.76], [-3.95, 3.41, 27.09]], "largest_force_eV_per_A": 0.051}, "notes_on_the_results": {"warnings": ["Cu₂HgGeS₄'s bare levels, and so the dipole, are those of its partly filled plane, and may be far from a real surface's. So may the line-up, where the crystals hardly bond.", "The joined cell has rearranged, moving an atom of Cu in Cu₂HgGeS₄ by 1.7 Å, and another search could end elsewhere.", "The crystals have begun to react or mix, and the values include that. These atoms have lost at least half of their shortest bonds to their own crystal, and are bonded to the other: 1 Cu of Cu₂HgGeS₄ (from S to O) and 1 S of Cu₂HgGeS₄ (from Cu to Sc)."]}, "run_times": ["structure search with the learned potential PET-MAD and D3 (236 atoms): 719 s on 16 vCPUs (AMD EPYC).", "r²SCAN+rVV10 potentials and edges of a bulk crystal in our DFT code, 2 runs (8 to 20 atoms): 6 to 13 s each on 16 vCPUs (AMD EPYC).", "HSE06 band edges of a bulk crystal in our DFT code (20 atoms): 14 s on 60 vCPUs (AMD EPYC).", "HSE06 band edges of a bulk crystal in our DFT code (8 atoms): 14 s on 16 vCPUs (AMD EPYC).", "r²SCAN+rVV10 relaxation of a slab in our DFT code, 3 runs (96 to 236 atoms): 63 to 1,458 s each on 16 vCPUs (AMD EPYC, Intel Xeon).", "r²SCAN+rVV10 single point of a slab in our DFT code, 3 runs (96 to 236 atoms): 48 to 776 s each on 16 vCPUs (AMD EPYC, Intel Xeon)."]}